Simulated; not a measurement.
{"property": "local vibrational modes of a defect", "host": "rhombohedral LaAlO₃", "formula": "LaAlO3", "defect": "Mg on a site of Al paired with N on a site of O", "symbol": "Mg_Al–N_O", "charge": "+4", "space_group_of_the_host": "R-3c", "series": ["Local modes of N on a site of O paired with another defect, in rhombohedral LaAlO₃", "Local modes of Mg_Al–N_O in rhombohedral LaAlO₃, by charge", "Local modes of Mg_Al–N_O(+4) across hosts"], "method": "Every value is calculated by DFT, and not measured, in the plane-wave PAW program VASP 6.6.1, and is in the meta-GGA r²SCAN unless it's under another method's name. The cell has 80 sites, on the lattice of r²SCAN in our DFT code, with one mean-value k-point, a cutoff of 500 eV and the PAW files Al, La_GW, Mg, N_GW_new and O_GW_new. Its charge has a uniform background, and its forces no correction for that. Each run began with a rough one in PBEsol, from neutral atoms, whose mismatch in charge can set off a BRMIX warning there. The form and spin that it starts from were the lowest at this charge in HSE06, in a search of many sites, shapes and spins in our DFT code, on an earlier build, in which this charge is stable for some Fermi levels. That leaves out states whose carrier spreads into the host's bands. Such a search misses a lower form in about 4% of cases. r²SCAN relaxed that start, and moved each light atom (N#2 and Mg#1) by ±0.02 Å along three axes. The other force constants began as the perfect supercell's in r²SCAN, with guessed springs for new bonds. Those that a local mode needs were then calculated, by further moves along it, until at least 95% of it lay along calculated moves. That analysis is by our own code. To compare methods, the screened hybrid HSE06 and the GGAs PBEsol and RPBE were each set to relax the defect in that cell, and to move it there along the highest of those modes, up to three (only the highest of a degenerate set), allowing for a small change in their shape. All keep that one lattice. Each method's own would change its values. There is no dispersion term, spin–orbit coupling, temperature or zero-point expansion of the lattice.", "lab_check": "For modes of heavier atoms, r²SCAN passed a check against 45 measured lines in semiconductors, with none in an oxide. It found no mode for one. Its harmonic values of the rest were 2.0% off on average and 9% at worst, and its changes between defects in one host were 8% off, with the right sign in 269 of the 270 that were over 3%. HSE06 was about 2% off, and PBEsol and RPBE 3 to 4% too low. Over both H and heavier atoms, 45 isotope shifts were 4.6% off. Most of the measured lines were read in abstracts, reviews and tables, and no mode in a gap of the host's bands was among them.", "known_error": "In 95 defects in oxides, nitrides and other crystals with wide gaps, a cell of about twice this size changed local modes by 0.5% on average and 2.6% at most, but for one that relaxed otherwise. A 2×2×2 k-mesh changed those of about 120 defects by 0.2% on average and 3% at most. Harder PAW files at 950 eV changed 115 defects' modes by 0.5% on average and 7% at most. Moving every atom changed three defects' by at most 0.2%. A mode near a band's edge can count as local in one cell and not in another, and one can be missed if it's weakly localised, above all in a gap, or if it lies mostly on a displaced neighbour. Under 1,000 cm⁻¹ HSE06's values, which come from its forces, are now and then rough. ", "definitions": "A local mode here lies outside the perfect crystal's phonon bands (over 1% above their top, or in a gap and 2.5% clear of them), and has at least 30% of its kinetic energy on the light atoms and their neighbours. The defect's other atoms may have modes of their own, which are given apart, and only where they were calculated and lie over 2% above the bands. The point group is that of the atoms within about 3 Å of the defect, to 0.05 Å. Modes that it makes degenerate are given as one, at their mean, since the cell's shape and its k-points can split them, and can lower the point group too. Wavenumbers are harmonic unless they're called anharmonic, and are for each element's commonest isotope. Whether a mode shows in infrared absorption or Raman scattering isn't calculated. A light atom's force constants and own wavenumbers are with every other atom held, along its three principal axes, and aren't lines of a spectrum. Its quartiles are those of the wavenumbers among which its kinetic energy along that axis is shared once all atoms move. Inside the host's bands these are rough, since they rest mostly on the perfect crystal's force constants, and are no sharp lines. A small v is a vacancy.", "notes": ["In the search this charge was stable over less than 0.15 eV of Fermi levels in HSE06 and not stable in r²SCAN, so it may not occur in equilibrium."], "structure_in_r²SCAN": {"shape": "One Mg lies on a 6-fold site of Al, with 5 O at 1.89 to 2.14 Å. One N lies between the sites, with 2 O at 1.29 to 1.30 Å and 2 La at 2.44 Å. A 6-fold site of O is empty, 2.03 Å from the Mg and 2.06 Å from the N. Those two atoms are 2.56 Å apart.", "point_group": "C1", "atoms_Å": {"Mg#1": "0.000 0.000 0.000", "N#2": "-0.972 2.328 0.465", "O#3": "-0.060 1.777 1.185", "O#4": "-1.259 3.500 0.947", "O#5": "1.321 -0.889 1.015", "O#6": "-0.295 -1.346 -1.310", "O#7": "1.200 1.041 -1.137", "O#8": "-1.555 -0.523 1.061", "La#9": "-3.122 1.492 1.257", "La#10": "0.170 3.397 -1.413", "O#11": "1.287 -2.217 3.250", "O#12": "3.920 -0.680 1.059"}, "largest_force_left_eV/Å": 0.009}, "electrons_in_r²SCAN": {"net_spin_μB": 0, "least_gap_within_one_spin_at_the_k_point_eV": 0.4, "energies_of_other_net_spins_above_it_unrelaxed_eV": {"2 μB": 0.61}}, "top_of_the_host's_phonon_bands_in_r²SCAN": "767 cm⁻¹, from the force constants of a perfect cell of 160 sites. Those lack the long-range field of the longest longitudinal optical waves, which may lie higher, or in a gap. Without that field a gap among the optical bands can also close, and a mode in it then isn't listed.", "local_modes": [{"r²SCAN_wavenumber_cm⁻¹": 1181, "degeneracy": 1, "lies": "54% above the host's phonon bands", "motion": "It mainly stretches O#3–N#2.", "shares_of_its_kinetic_energy": {"N#2": 0.58, "O#3": 0.34, "O#4": 0.06}, "moves_for_a_longest_of_1": {"Mg#1": "0.00 -0.04 -0.03", "N#2": "-0.69 0.59 -0.42", "O#3": "0.51 -0.28 0.42", "O#4": "0.10 -0.27 -0.07"}, "changes_of_bonds_with_those_moves": {"N#2–O#3": 1.69, "N#2–O#4": -0.82, "N#2–La#9": -0.27, "N#2–La#10": -0.26}, "direction_of_N#2's_move": "65° from the c axis", "isotopes_in_r²SCAN": [{"change": "¹⁵N in place of ¹⁴N at N#2", "wavenumber_cm⁻¹": 1158, "shift_cm⁻¹": -23.1}, {"change": "¹⁸O in place of ¹⁶O at O#3", "wavenumber_cm⁻¹": 1160, "shift_cm⁻¹": -20.8}], "by_method_cm⁻¹": {"r²SCAN": 1181, "HSE06": 1396, "PBEsol": 1154, "RPBE": 1102}, "methods'_range_as_%_of_their_mean": 24.3}, {"r²SCAN_wavenumber_cm⁻¹": 1106, "degeneracy": 1, "lies": "44% above the host's phonon bands", "motion": "It mainly stretches O#4–N#2.", "shares_of_its_kinetic_energy": {"N#2": 0.55, "O#4": 0.35, "O#3": 0.06}, "moves_for_a_longest_of_1": {"N#2": "-0.17 -0.71 -0.69", "O#3": "0.21 -0.02 0.23", "O#4": "-0.06 0.64 0.38"}, "changes_of_bonds_with_those_moves": {"N#2–O#3": 0.49, "N#2–O#4": 1.58, "N#2–La#9": -0.16, "N#2–La#10": -0.13, "Mg#1–O#3": 0.12}, "direction_of_N#2's_move": "46° from the c axis", "isotopes_in_r²SCAN": [{"change": "¹⁵N in place of ¹⁴N at N#2", "wavenumber_cm⁻¹": 1085, "shift_cm⁻¹": -20.2}, {"change": "¹⁸O in place of ¹⁶O at O#4", "wavenumber_cm⁻¹": 1084, "shift_cm⁻¹": -22.0}], "by_method_cm⁻¹": {"r²SCAN": 1106, "HSE06": 1340, "PBEsol": 1088, "RPBE": 1038}, "methods'_range_as_%_of_their_mean": 26.4}, {"r²SCAN_wavenumber_cm⁻¹": 823, "degeneracy": 1, "lies": "7% above the host's phonon bands", "motion": "It's mostly a motion of other atoms, with under a tenth of its kinetic energy on N#2 and Mg#1.", "shares_of_its_kinetic_energy": {"O#3": 0.4, "O#4": 0.4, "N#2": 0.09}, "moves_for_a_longest_of_1": {"N#2": "-0.22 -0.15 -0.42", "O#3": "-0.46 0.88 0.09", "O#4": "0.66 -0.66 0.34", "O#5": "0.09 -0.06 0.08", "O#7": "0.04 0.01 -0.04", "O#8": "-0.04 -0.04 0.03"}, "changes_of_bonds_with_those_moves": {"N#2–O#3": -0.33, "N#2–O#4": -0.37, "N#2–La#9": -0.12, "N#2–La#10": -0.16, "Mg#1–O#5": 0.17, "Mg#1–O#3": 0.82}, "isotopes_in_r²SCAN": [{"change": "¹⁵N in place of ¹⁴N at N#2", "wavenumber_cm⁻¹": 820, "shift_cm⁻¹": -2.8}], "by_method_cm⁻¹": {"r²SCAN": 823, "HSE06": 881, "PBEsol": 794, "RPBE": 787}, "methods'_range_as_%_of_their_mean": 11.4}, {"r²SCAN_wavenumber_cm⁻¹": 797, "degeneracy": 1, "lies": "4% above the host's phonon bands, but so near them that the longest longitudinal optical waves, which the cell lacks, may reach it", "motion": "It's mostly a motion of other atoms, with under a tenth of its kinetic energy on N#2 and Mg#1.", "shares_of_its_kinetic_energy": {"O#5": 0.55, "O#12": 0.08, "O#11": 0.08, "Mg#1": 0.05, "O#6": 0.03}, "moves_for_a_longest_of_1": {"Mg#1": "-0.17 0.14 -0.11", "N#2": "0.01 0.04 0.05", "O#3": "0.07 -0.11 -0.01", "O#4": "-0.08 0.09 -0.04", "O#5": "0.70 -0.35 0.62", "O#6": "-0.03 -0.15 -0.15", "O#7": "0.06 0.07 -0.06", "O#8": "-0.08 -0.01 0.06", "O#11": "0.24 0.17 -0.24", "O#12": "-0.29 -0.14 0.21"}, "changes_of_bonds_with_those_moves": {"Mg#1–O#5": 1.24, "Mg#1–O#6": 0.21, "Mg#1–O#3": -0.16}, "isotopes_in_r²SCAN": [{"change": "²⁶Mg in place of ²⁴Mg at Mg#1", "wavenumber_cm⁻¹": 795, "shift_cm⁻¹": -1.5}, {"change": "¹⁸O in place of ¹⁶O at O#5", "no_value": "It then mixes with other modes, or no longer counts as local."}]}], "modes_above_the_bands_on_the_defect's_other_atoms": [{"r²SCAN_wavenumber_cm⁻¹": 847, "atom_with_the_largest_share": "O (37%), 3.8 Å from the nearest light atom, with Al at 1.75 Å, Al at 1.88 Å, La at 2.53 Å and La at 2.53 Å"}, {"r²SCAN_wavenumber_cm⁻¹": 834, "atom_with_the_largest_share": "O (62%), 3.8 Å from the nearest light atom, with Al at 1.76 Å, Al at 1.87 Å, La at 2.57 Å and La at 2.60 Å"}], "light_atoms_in_r²SCAN": [{"atom": "N#2", "neighbours_Å": {"O#3": 1.286, "O#4": 1.3, "La#9": 2.439, "La#10": 2.444}, "principal_axes": [{"axis": "0.71 -0.38 0.59", "force_constant_eV/Å²": 44.2, "own_wavenumber_cm⁻¹": 927, "quartiles_cm⁻¹": [230, 1180, 1180]}, {"axis": "0.02 -0.83 -0.55", "force_constant_eV/Å²": 39.6, "own_wavenumber_cm⁻¹": 877, "quartiles_cm⁻¹": [310, 1110, 1110]}, {"axis": "-0.70 -0.41 0.58", "force_constant_eV/Å²": 15.3, "own_wavenumber_cm⁻¹": 546, "quartiles_cm⁻¹": [560, 560, 580]}]}, {"atom": "Mg#1", "neighbours_Å": {"O#5": 1.889, "O#6": 1.901, "O#7": 1.953, "O#8": 1.954, "O#3": 2.137}, "principal_axes": [{"axis": "-0.58 -0.30 0.76", "force_constant_eV/Å²": 18.2, "own_wavenumber_cm⁻¹": 455, "quartiles_cm⁻¹": [370, 400, 470]}, {"axis": "0.62 0.45 0.64", "force_constant_eV/Å²": 18.0, "own_wavenumber_cm⁻¹": 452, "quartiles_cm⁻¹": [360, 390, 490]}, {"axis": "0.53 -0.84 0.08", "force_constant_eV/Å²": 16.4, "own_wavenumber_cm⁻¹": 431, "quartiles_cm⁻¹": [340, 390, 450]}]}], "bonds_by_method_Å": {"mean from N#2 to O#3 and O#4": {"r²SCAN": 1.293, "HSE06": 1.25, "PBEsol": 1.303, "RPBE": 1.319}, "mean from Mg#1 to O#5, O#6, O#7 and O#8": {"r²SCAN": 1.924, "HSE06": 1.921, "PBEsol": 1.931, "RPBE": 1.93}}, "host_crystal": {"primitive_cell_Å": ["-2.6844 1.5498 4.3704", "-2.6844 -1.5498 -4.3704", "0.0000 -3.0997 4.3704"], "supercell_matrices": {"80 sites": [[0, 0, 2], [2, 0, 0], [0, 2, 0]]}}, "run_times": ["r²SCAN relaxation, force constants and local modes, in VASP, in the small cell (80 atoms): 10,336 s on 16 vCPUs (AMD EPYC).", "HSE06 relaxation and displacements, in VASP, in the small cell (80 atoms): 3,967 s on 32 vCPUs (Intel Xeon).", "PBEsol relaxation and displacements, in VASP, in the small cell (80 atoms): 2,044 s on 16 vCPUs (AMD EPYC).", "RPBE relaxation and displacements, in VASP, in the small cell (80 atoms): 1,022 s on 16 vCPUs (Intel Xeon).", "r²SCAN single point at another spin, in VASP, in the small cell (80 atoms): 344 s on 16 vCPUs (AMD EPYC)."]}